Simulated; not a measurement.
{"property": "nucleation of a metal on a surface: a small cluster, flat against heaped", "metal": "Ag", "atoms": 2, "substrate": "W(110)", "series": ["Ag clusters on W(110), by the number of atoms", "Clusters of 2 atoms on W(110), by the metal", "Clusters of 2 Ag atoms, by the substrate"], "slab": "The slab was cut from the bulk crystal, and its lowest 48 atoms are held. Its cell has 96 atoms.", "method": "Plane-wave PAW DFT, with a dipole correction, a 3×3 k-mesh and 0.15 eV of Gaussian smearing, from which the energies are extrapolated to none. r²SCAN+rVV10 (cutoff 450 eV) chose the structures. RPBE (420 eV) and PBEsol (420 eV) relaxed those again wherever they give a value, with no wider search. Each of these has its own lattice constant. In the DFT code each final energy had a search for lower electronic states with collinear spins, which doesn't try every magnetic order. There is no spin–orbit, zero-point or thermal term, and no vibrations were calculated. The free atom is in each method's lowest state, which needn't be the real atom's.", "search": "The learned potentials PET-MAD-S v1.6.0 and PET-OMat-S v1.0.0 (with D3) relaxed 200 random, grown and altered starts, and any that split or came within 4.3 Å of its periodic image was dropped. r²SCAN+rVV10 at 450 eV on a 2×2 k-mesh shifted off Γ began to relax 9 of their low structures, and went on with 6, of which 2 had the full settings. A potential also chose some of the relaxations' steps, but every structure here ends on DFT's own forces (at most 0.06 eV/Å, or 0.08 in the other relaxed methods).", "definitions": "A cluster is heaped if an atom sits on top of others, or stands over 1.2 Å above one and clearly further from the slab, so an upright one counts. Any other is called flat, and can be tilted, puckered or even three-dimensional. Either may be a saddle. One under which a bond of the slab has parted counts apart, as reacted. Reactions, alloying and defects weren't searched for. But for their difference, the energies are of the lower of flat and heaped, and a positive binding is a gain.", "known_errors": "This method missed our own marks against measurements. In r²SCAN+rVV10, dimers' binding on metals had a median error of 47% (0.09 eV; always guessing the measured median gives 34%), too strong in 6 of 14, with the right sign in 10 of 11 changes over 0.1 eV. Lone atoms' binding, nearly all on metals, had a median error of 26% (0.53 eV; always guessing the measured median gives 15%), too strong in 21 of 26, with the right sign in 48 of 62 changes over 0.1 eV. Whether the flat cluster of six is the lower gave the observed wetting in 50 of 59 pairs, and wrongly said 'wets' in 9 and 'does not wet' in 0, while guessing that metals alone are wetted gets 50. No nitride, silica or passivated face was among these. A search of twice the effort from another seed, on 25 random pairs of this sort, ended over 0.1 eV lower for 8 of 129 structures and as much higher for 1 (by at most 1.2 eV, or 11% of that one's binding against free atoms). It found 6 forms that the first hadn't, and missed 3. With a denser mesh (and a metal one layer thicker) or a wider sheet, the binding per atom of 12 clusters of four against free atoms moved by at most 0.09 eV (2%). Heaped less flat moved by at most 0.11 eV (10% of its mean size), but for one case whose new search missed the lowest heap, by 2.0 eV.", "energies_eV": {"binding per atom, against lone adatoms": {"r²SCAN+rVV10": 0.05, "RPBE": 0.01, "PBEsol": 0.05}, "binding of the last atom, against a lone adatom": {"r²SCAN+rVV10": 0.09, "RPBE": 0.03, "PBEsol": 0.1}, "energy per atom over the bulk metal": {"r²SCAN+rVV10": -0.04, "RPBE": -0.31, "PBEsol": -0.07}, "binding per atom, against free atoms": {"r²SCAN+rVV10": 3.21, "RPBE": 2.33, "PBEsol": 3.16}}, "agreement_on_the_sign": {"binding per atom, against lone adatoms": "too close to tell, as a value is within 0.04 eV of zero"}, "forms_not_found": {"heaped": "Of the heaped structures that r²SCAN+rVV10 followed, 2 became flat."}, "structures_in_r²SCAN+rVV10": {"surface_cell_ang": [[10.95, -7.74], [7.3, 10.33]], "flat": {"shape": "a line", "raised_atoms": 0, "distances_between_neighbours_ang": [3.02], "each_atom's_nearest_in_the_slab_ang": ["W 2.69, W 2.79", "W 2.69, W 2.79"], "heights_over_the_clean_slab's_highest_atom_but_H_ang": [2.21, 2.21], "largest_move_of_a_slab_atom_but_H_ang": 0.04, "bader_charge_e": -0.4, "atoms'_Hirshfeld_moments_muB": [0.0, 0.0], "moment_of_the_cell_muB": 0.0, "work_function_eV": 4.56, "binding_within_the_cluster_lifted_off_and_frozen_eV": 1.32, "binding_of_that_frozen_cluster_to_the_slab_eV": 5.11, "distance_to_its_periodic_image_ang": 9.6, "atoms_from_its_middle_ang": ["Ag 0.86 1.24 0.00", "Ag -0.86 -1.24 0.00"], "nearest_slab_atoms_ang": ["W 0.01 -0.01 -2.23", "W -1.84 -2.62 -2.21", "W 1.86 2.61 -2.21", "W -0.90 2.58 -2.18", "W -2.74 -0.01 -2.18", "W 0.92 -2.60 -2.18", "W 2.76 0.00 -2.18"]}}, "lone_adatom": {"binding_against_the_free_atom_eV": {"r²SCAN+rVV10": 3.17, "RPBE": 2.31, "PBEsol": 3.11}, "in_r²SCAN+rVV10": {"each_atom's_nearest_in_the_slab_ang": ["W 2.72, W 2.72, W 3.10, W 3.10"], "heights_over_the_clean_slab's_highest_atom_but_H_ang": [2.19], "largest_move_of_a_slab_atom_but_H_ang": 0.04, "bader_charge_e": -0.19, "atoms'_Hirshfeld_moments_muB": [0.0], "moment_of_the_cell_muB": 0.0, "work_function_eV": 4.72}}, "free_atom's_unpaired_electrons": {"r²SCAN+rVV10": 1.0, "RPBE": 1.0, "PBEsol": 1.0}, "bulk_metal_cohesive_energy_eV": {"r²SCAN+rVV10": 3.17, "RPBE": 2.02, "PBEsol": 3.09}, "clean_slab_in_r²SCAN+rVV10": {"work_function_eV": 4.98}, "run_times": ["search for a cluster's structures on the learned potential PET-MAD-S v1.6.0, 2 runs (97 to 98 atoms): 217 to 304 s each on 8 vCPUs (AMD EPYC).", "search for a cluster's structures on the learned potential PET-OMat-S v1.0.0, 2 runs (97 to 98 atoms): 94 to 236 s each on 8 vCPUs (Intel Xeon).", "r²SCAN+rVV10 points of a first look at a cluster (first steps chosen on PET-MAD-S v1.6.0, corrected to them), in the DFT code, 3 runs (97 to 98 atoms): 149 to 323 s each on 8 vCPUs (AMD EPYC, Intel Xeon).", "r²SCAN+rVV10 points of a first look at a cluster (first steps chosen on PET-OMat-S v1.0.0, corrected to them), in the DFT code, 9 runs (97 to 98 atoms): 136 to 407 s each on 8 vCPUs (AMD EPYC, Intel Xeon).", "r²SCAN+rVV10 points that relax a cluster (first steps chosen on PET-OMat-S v1.0.0, corrected to them), in the DFT code, 2 runs (98 atoms): 353 to 405 s each on 8 vCPUs (AMD EPYC).", "r²SCAN+rVV10 points that relax a cluster, with the search for lower states (first steps chosen on PET-OMat-S v1.0.0, corrected to them), in the DFT code, 3 runs (97 to 98 atoms): 349 to 1,344 s each on 32 vCPUs (AMD EPYC, Intel Xeon).", "RPBE points that relax a cluster, with the search for lower states (first steps chosen on PET-OMat-S v1.0.0, corrected to them), in the DFT code (98 atoms): 198 s on 32 vCPUs (AMD EPYC).", "PBEsol points that relax a cluster, with the search for lower states (first steps chosen on PET-OMat-S v1.0.0, corrected to them), in the DFT code (98 atoms): 237 s on 32 vCPUs (AMD EPYC).", "r²SCAN+rVV10 single points of a cluster lifted off its slab, with the search for lower states, in the DFT code (2 atoms): 59 s on 8 vCPUs (Intel Xeon).", "r²SCAN+rVV10 relaxation of a bulk metal in the DFT code, 2 runs (1 atoms): 8 to 9 s each on 8 vCPUs (AMD EPYC).", "r²SCAN+rVV10 relaxation of a clean slab (96 atoms): 824 s on 16 vCPUs (AMD EPYC).", "test of whether clusters break a slab's bonds, on the learned potential PET-MAD-S v1.6.0 (100 atoms): 73 s on 4 vCPUs (AMD EPYC).", "test of whether clusters break a slab's bonds, on the learned potential PET-OMat-S v1.0.0 (100 atoms): 75 s on 4 vCPUs (AMD EPYC).", "r²SCAN+rVV10 points that relax a cluster, with the search for lower states (first steps chosen on PET-MAD-S v1.6.0, corrected to them), in the DFT code (97 atoms): 396 s on 32 vCPUs (AMD EPYC).", "RPBE relaxation of a bulk metal in the DFT code, 2 runs (1 atoms): 7 to 8 s each on 8 vCPUs (AMD EPYC).", "RPBE relaxation of a clean slab, 2 runs (96 atoms): 51 to 426 s each on 16 vCPUs (AMD EPYC).", "RPBE points that relax a cluster, with the search for lower states (first steps chosen on PET-MAD-S v1.6.0, corrected to them), in the DFT code (97 atoms): 247 s on 32 vCPUs (AMD EPYC).", "PBEsol relaxation of a bulk metal in the DFT code, 2 runs (1 atoms): 8 s each on 8 vCPUs (AMD EPYC).", "PBEsol relaxation of a clean slab, 2 runs (96 atoms): 50 to 368 s each on 16 vCPUs (AMD EPYC).", "PBEsol points that relax a cluster, with the search for lower states (first steps chosen on PET-MAD-S v1.6.0, corrected to them), in the DFT code (97 atoms): 134 s on 32 vCPUs (AMD EPYC).", "r²SCAN+rVV10 single point of a clean slab, with the search for lower states, in the DFT code (96 atoms): 764 s on 16 vCPUs (AMD EPYC).", "r²SCAN+rVV10 states of a free atom in the DFT code (1 atoms): 28 s on 8 vCPUs (AMD EPYC).", "RPBE single point of a clean slab, with the search for lower states, in the DFT code (96 atoms): 435 s on 16 vCPUs (AMD EPYC).", "RPBE states of a free atom in the DFT code (1 atoms): 10 s on 8 vCPUs (AMD EPYC).", "PBEsol single point of a clean slab, with the search for lower states, in the DFT code (96 atoms): 374 s on 16 vCPUs (AMD EPYC).", "PBEsol states of a free atom in the DFT code (1 atoms): 9 s on 8 vCPUs (AMD EPYC)."]}